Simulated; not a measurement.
{"material": "P6₃/mmc Zr(10-10) on F-43m CdTe(110)", "family": "metals on semiconductors and insulators", "design": {"substrate": "CdTe", "film": "Zr", "fit": 1}, "method": "One abrupt interface between two stoichiometric slabs in vacuum, at 0 K, with the film strained to the substrate. Indices are on the axes of each space group's standard setting. Each crystal was relaxed beforehand in r²SCAN+rVV10 in VASP. The learned potential PET-MAD ranked its faces and endings, and with D3 chose the arrangement, and but for magnetic metals and some other magnets set the film's thinning and inner displacements and each slab's far face, which DFT holds as they are. r²SCAN+rVV10 in our DFT code (PAW, 480 eV, dipole correction) relaxed up to 6 Å on each side of the interface, and the same atoms of each slab alone, for up to three pairs of endings. The values are those of the pair with the highest work of separation less the cost of its two cuts, which is the potential's less what the bare slabs gain in DFT. Band edges are those of the unstrained bulk crystals in HSE06, plus any spin–orbit shift from r²SCAN in VASP, lined up by the atoms' potentials in each slab's middle, and followed to the interface along any field there.", "check_against_measurements": {"summary": "The barriers were compared with published measurements on 249 pairs, whatever face was measured and with a pair's two barriers related by its measured gap, and were 0.45 eV off for electrons and 0.53 for holes (root mean square), with the largest misses on wide gaps. Their differences between two substrates under one metal beat predicting none, though for electrons only narrowly without the gaps of over 5 eV, but those between two metals on one substrate didn't: they were 0.44 eV off against 0.38, though 70% of those measured at 0.2 eV or more had the right sign. The works were compared with those of 62 pairs, mostly from liquid drops on ceramics or glass and then raised by 28% (the median by which the solid metals' calculated surface energies exceed their liquids' measured surface tensions), and were 0.76 J/m² too high on average, most of all on nitrides, SiC and diamond, and their differences were worse than predicting none (1.04 against 0.54 J/m²). The dipole is unchecked. Where two metals' barriers were calculated to differ by 0.65 eV or more, the measured difference was typically a third of that, so a ranking of metals is the calculation's, and may not hold in real contacts. The 25 electron barriers that were calculated at 0.6 eV or less, with 1.5 eV or more for holes, were 0.5 eV too low on average. About a fifth of the library was added after this comparison: most of its magnets, ordered alloys and semimetals, every crystal of over 24 atoms, and those with Pr, Nd or a noble gas. Eleven electron barriers with those metals, seven of them Cr's, were then 0.77 eV off, or 0.43 without Cr on BN, which was 2.2 eV too low. Three more were stopped unfinished.", "properties": {"electron barrier": {"bar": "missed, with an error in a change of substrate of 0.63 eV, against a bar of 0.40 and 1.31 for predicting no change", "least_change_taken_as_resolved": "0.65 eV"}, "hole barrier": {"bar": "missed, with an error in a change of substrate of 0.80 eV, against a bar of 0.40 and 1.71 for predicting no change", "least_change_taken_as_resolved": "0.8 eV"}}, "failed": {"a barrier's change between two metals on one substrate": "an error of 0.44 eV, against a bar of 0.40 and 0.38 for predicting no change", "work of separation": "an error in a change of 1.04 J/m², against a bar of 0.45 and 0.54 for predicting no change"}}, "known_limit": "Against measurements of liquid metals on crystals with a gap, this method's works of separation did worse than predicting no change. They are those of ideal, clean faces, and can be many times the measured ones, above all on diamond, SiC and nitrides. Our DFT code often warns that a k-mesh, which is shifted off Γ, lacks the crystal's symmetry. For 107 bulk crystals with that warning, the HSE06 gaps were within 0.1 eV of VASP's. Its effect on the slabs is untested.", "warnings": ["Nothing tests how far the two crystals would react in time, or whether this interface could be grown. Other faces, endings or oxygen contents can give very different values."], "caution": "Some of these results are doubtful; see the notes after them.", "substrate": {"formula": "CdTe", "space_group": "F-43m", "lattice_lengths_A": [6.527, 6.527, 6.527], "face": "(110)", "cells_in_the_ending": 1, "outer_planes_before_relaxing": "CdTe, CdTe at 2.3 Å", "on_the_relaxed_bare_face": "each element's outermost atom lies at a depth of 0.0 Å for Te and 0.8 Å for Cd", "hse06_gap_eV": 1.29, "r2scan_rvv10_gap_without_spin_orbit_coupling_eV": 1.17, "spin_orbit_coupling_included": true, "bare_ionisation_energy_eV": 5.45, "bare_electron_affinity_eV": 4.16}, "film": {"formula": "Zr", "space_group": "P6_3/mmc", "lattice_lengths_A": [3.236, 3.236, 5.14], "face": "(10-10)", "cells_in_the_ending": 1, "outer_planes_before_relaxing": "Zr, Zr at 0.9 Å, Zr at 2.8 Å", "note": "The lattice lengths are the unstrained crystal's, and the bare levels the strained film's.", "bare_work_function_eV": 3.79}, "fit": "9 cells of Zr(10-10) on 5 of CdTe(110), with [1-211] along [1-11], in 150.6 Å² and 190 atoms; the film is strained by +2.9% and −2.3% in the plane and −0.3% along its normal", "values": {"electron_barrier_eV": 0.0, "hole_barrier_eV": 1.29, "work_of_separation_J_per_m2": 1.94, "shortest_distance_across_A": 2.76, "interface_dipole_eV": -0.37}, "standard_errors": {"electron_barrier_eV": 0.2, "hole_barrier_eV": 0.2, "interface_dipole_eV": 0.2}, "definitions": {"electron_barrier_eV": "The substrate's conduction edge less the Fermi level.", "hole_barrier_eV": "The Fermi level less the substrate's valence edge.", "work_of_separation_J_per_m2": "The energy to part the interface into two relaxed slabs, with the film still strained.", "shortest_distance_across_A": "The shortest distance between an atom of the substrate and one of the film.", "interface_dipole_eV": "How far joining raises the film's levels against the substrate's, from where a common vacuum level puts them.", "standard_errors": "Rough allowances for tied endings, a field in a slab, charge in r²SCAN's bands or a semimetal's gap on the k-mesh. They aren't statistical, and leave out the method's own error."}, "search": ["the learned potential PET-MAD, with D3's dispersion, relaxed 32 placings, and has a work of separation of 1.95 J/m² for this one", "CdTe ends, before relaxing and in one cell of its face, in CdTe, CdTe at 2.3 Å", "Zr ends, before relaxing and in one cell of its face, in Zr, Zr at 0.9 Å, Zr at 2.8 Å"], "other_endings": [], "bonding": "shortest distance across 2.76 Å (Zr–Cd, the film's atom first); contacts within 1.17 times their covalent radii and 0.7 Å of both atoms' shortest: Zr–Cd 13.9 per nm² at 2.76–3.44 Å, Zr–Te 12.6 per nm² at 2.85–3.43 Å", "structure": {"cell_A": [[-9.23, 6.527, 0.0], [-4.615, -13.054, 0.0], [0.0, 0.0, 48.0]], "symbols": "Cd Te Cd Te Cd Te Cd Te Cd Te Cd Te Cd Te Cd Te Cd Te Cd Te Cd Te Cd Te Cd Te Cd Te Cd Te Cd Te Cd Te Cd Te Cd Te Cd Te Cd Te Cd Te Cd Te Cd Te Cd Te Cd Te Cd Te Cd Te Cd Te Cd Te Cd Te Cd Te Cd Te Cd Te Cd Te Cd Te Cd Te Cd Te Cd Te Cd Te Cd Te Cd Te Cd Te Cd Te Cd Te Cd Te Cd Te Cd Te Cd Te Cd Te Zr Zr Zr Zr Zr Zr Zr Zr Zr Zr Zr Zr Zr Zr Zr Zr Zr Zr Zr Zr Zr Zr Zr Zr Zr Zr Zr Zr Zr Zr Zr Zr Zr Zr Zr Zr Zr Zr Zr Zr Zr Zr Zr Zr Zr Zr Zr Zr Zr Zr Zr Zr Zr Zr Zr Zr Zr Zr Zr Zr Zr Zr Zr Zr Zr Zr Zr Zr Zr Zr Zr Zr Zr Zr Zr Zr Zr Zr Zr Zr Zr Zr Zr Zr Zr Zr Zr Zr Zr Zr", "substrate_atoms": 100, "positions_from_the_learned_potential_A": [[-6.93, -2.79, 7.36], [-9.23, -1.49, 6.55], [-9.23, -6.6, 8.97], [-6.93, -4.95, 9.1], [-6.92, -3.26, 11.36], [-9.23, -1.63, 11.36], [-9.23, -0.0, 13.67], [-6.92, -4.9, 13.67], [-6.92, -3.26, 15.98], [-9.23, -1.63, 15.98], [-9.23, -6.53, 18.29], [-6.92, -4.9, 18.29], [-6.92, -3.26, 20.59], [-9.23, -1.63, 20.59], [-9.23, -6.53, 22.9], [-6.92, -4.9, 22.9], [-6.85, -3.18, 25.09], [-9.15, -1.6, 25.28], [-9.94, -7.73, 27.99], [-6.55, -4.25, 27.87], [-6.93, 3.73, 7.36], [-9.23, 5.04, 6.55], [-9.23, -0.07, 8.97], [-6.93, 1.58, 9.1], [-6.92, 3.26, 11.36], [-9.23, 4.9, 11.36], [-9.23, 6.53, 13.67], [-6.92, 1.63, 13.67], [-6.92, 3.26, 15.98], [-9.23, 4.9, 15.98], [-9.23, -0.0, 18.29], [-6.92, 1.63, 18.29], [-6.92, 3.26, 20.59], [-9.23, 4.9, 20.59], [-9.23, -0.0, 22.9], [-6.92, 1.63, 22.9], [-7.01, 3.51, 24.92], [-9.25, 5.17, 25.34], [-8.26, -0.76, 27.87], [-7.6, 2.38, 27.51], [-2.31, -2.79, 7.36], [-4.62, -1.49, 6.55], [-4.62, -6.6, 8.97], [-2.31, -4.95, 9.1], [-2.31, -3.26, 11.36], [-4.62, -1.63, 11.36], [-4.62, -0.0, 13.67], [-2.31, -4.9, 13.67], [-2.31, -3.26, 15.98], [-4.62, -1.63, 15.98], [-4.62, -6.53, 18.29], [-2.31, -4.9, 18.29], [-2.31, -3.26, 20.59], [-4.62, -1.63, 20.59], [-4.62, -6.53, 22.9], [-2.31, -4.9, 22.9], [-2.13, -3.24, 25.1], [-4.49, -1.64, 25.2], [-4.91, -7.46, 27.92], [-2.15, -5.34, 27.25], [-6.93, -9.32, 7.36], [-9.23, -8.01, 6.55], [-4.62, -0.07, 8.97], [-2.31, 1.58, 9.1], [-6.92, -9.79, 11.36], [-9.23, -8.16, 11.36], [-9.23, -6.53, 13.67], [-2.31, 1.63, 13.67], [-6.92, -9.79, 15.98], [-9.23, -8.16, 15.98], [-4.62, -0.0, 18.29], [-2.31, 1.63, 18.29], [-6.92, -9.79, 20.59], [-9.23, -8.16, 20.59], [-4.62, -0.0, 22.9], [-2.31, 1.63, 22.9], [-6.94, -9.73, 25.11], [-9.23, -8.1, 25.28], [-4.38, -0.1, 27.55], [-6.64, -11.39, 27.46], [-11.54, -2.79, 7.36], [-4.62, -8.01, 6.55], [-9.23, 6.46, 8.97], [-11.54, -4.95, 9.1], [-11.54, -3.26, 11.36], [-4.62, -8.16, 11.36], [-4.62, -6.53, 13.67], [-11.54, -4.9, 13.67], [-11.54, -3.26, 15.98], [-4.62, -8.16, 15.98], [0.0, 0.0, 18.29], [-11.54, -4.9, 18.29], [-11.54, -3.26, 20.59], [-4.62, -8.16, 20.59], [0.0, 0.0, 22.9], [-11.54, -4.9, 22.9], [-11.49, -3.25, 25.19], [-4.59, -8.17, 25.21], [-1.26, -2.0, 27.9], [-11.56, -4.39, 27.99], [-11.12, -6.35, 41.45], [-9.57, -3.81, 40.65], [-11.88, -4.88, 38.8], [-10.34, -2.35, 37.96], [-11.11, -6.32, 36.07], [-9.57, -3.79, 35.17], [-11.9, -4.89, 33.29], [-10.42, -2.38, 32.28], [-10.9, -6.23, 30.41], [-9.08, -3.61, 29.45], [-9.58, -9.25, 41.45], [-8.03, -6.71, 40.65], [-10.35, -7.78, 38.8], [-8.8, -5.25, 37.96], [-9.58, -9.22, 36.07], [-8.03, -6.69, 35.17], [-10.37, -7.85, 33.23], [-8.83, -5.26, 32.41], [-9.48, -9.25, 30.61], [-7.53, -6.57, 29.62], [-9.58, 1.63, 41.45], [-8.03, 4.16, 40.65], [-10.35, 3.1, 38.8], [-8.8, 5.63, 37.96], [-9.58, 1.66, 36.07], [-8.03, 4.19, 35.17], [-10.3, 3.15, 33.27], [-8.76, 5.76, 32.32], [-9.69, 1.79, 29.77], [-7.93, 4.29, 29.73], [-12.66, -3.45, 41.45], [-11.11, -0.91, 40.65], [-4.19, -8.51, 38.8], [-2.65, -5.98, 37.96], [-12.65, -3.42, 36.07], [-11.11, -0.89, 35.17], [-4.17, -8.51, 33.39], [-2.41, -5.87, 32.09], [-12.67, -3.49, 30.57], [-11.18, -0.93, 29.36], [-3.43, 0.9, 41.45], [-6.49, -9.62, 40.65], [-4.19, 2.37, 38.8], [-7.26, -8.15, 37.96], [-3.42, 0.93, 36.07], [-6.5, -9.59, 35.17], [-4.2, 2.34, 33.21], [-7.27, -8.08, 32.42], [-3.33, 0.69, 30.28], [-6.52, -9.55, 29.69], [-8.04, -1.27, 41.45], [-6.49, 1.26, 40.65], [-8.81, 0.2, 38.8], [-7.26, 2.73, 37.96], [-8.04, -1.24, 36.07], [-6.5, 1.29, 35.17], [-8.82, 0.2, 33.39], [-7.37, 2.66, 32.25], [-8.34, -0.89, 30.72], [-6.34, 1.16, 29.74], [-1.89, -2.0, 41.45], [-4.95, -12.52, 40.65], [-2.65, -0.53, 38.8], [-5.72, -11.05, 37.96], [-1.88, -1.97, 36.07], [-4.96, -12.49, 35.17], [-2.62, -0.53, 33.31], [-5.8, -11.05, 32.29], [-1.88, -2.05, 30.67], [-4.71, -12.49, 29.42], [-6.5, -4.17, 41.45], [-4.95, -1.64, 40.65], [-7.27, -2.71, 38.8], [-5.72, -0.18, 37.96], [-6.5, -4.14, 36.07], [-4.96, -1.61, 35.17], [-7.33, -2.64, 33.32], [-5.66, -0.23, 32.35], [-6.53, -4.19, 30.93], [-5.57, -1.83, 29.64], [-4.97, -7.07, 41.45], [-3.41, -4.54, 40.65], [-5.73, -5.61, 38.8], [-4.18, -3.08, 37.96], [-4.96, -7.04, 36.07], [-3.42, -4.51, 35.17], [-5.67, -5.62, 33.39], [-4.18, -3.08, 32.39], [-4.75, -7.22, 30.78], [-3.87, -4.61, 29.43]], "relaxed_positions_A": [[-6.93, -2.79, 7.36], [-9.23, -1.49, 6.55], [-9.23, -6.6, 8.97], [-6.93, -4.95, 9.1], [-6.92, -3.26, 11.36], [-9.23, -1.63, 11.36], [-9.23, 0.0, 13.67], [-6.92, -4.9, 13.67], [-6.92, -3.26, 15.98], [-9.23, -1.63, 15.98], [-9.23, -6.53, 18.29], [-6.92, -4.9, 18.29], [-6.92, -3.26, 20.59], [-9.23, -1.63, 20.59], [-9.23, -6.53, 22.9], [-6.92, -4.9, 22.9], [-6.83, -3.21, 25.14], [-9.11, -1.6, 25.24], [-9.9, -7.57, 27.96], [-6.45, -4.32, 27.85], [-6.93, 3.73, 7.36], [-9.23, 5.04, 6.55], [-9.23, -0.07, 8.97], [-6.93, 1.58, 9.1], [-6.92, 3.26, 11.36], [-9.23, 4.9, 11.36], [-9.23, 6.53, 13.67], [-6.92, 1.63, 13.67], [-6.92, 3.26, 15.98], [-9.23, 4.9, 15.98], [-9.23, 0.0, 18.29], [-6.92, 1.63, 18.29], [-6.92, 3.26, 20.59], [-9.23, 4.9, 20.59], [-9.23, 0.0, 22.9], [-6.92, 1.63, 22.9], [-7.08, 3.57, 24.91], [-9.29, 5.22, 25.41], [-8.15, -0.78, 27.87], [-7.52, 2.36, 27.48], [-2.31, -2.79, 7.36], [-4.62, -1.49, 6.55], [-4.62, -6.6, 8.97], [-2.31, -4.95, 9.1], [-2.31, -3.26, 11.36], [-4.62, -1.63, 11.36], [-4.62, 0.0, 13.67], [-2.31, -4.9, 13.67], [-2.31, -3.26, 15.98], [-4.62, -1.63, 15.98], [-4.62, -6.53, 18.29], [-2.31, -4.9, 18.29], [-2.31, -3.26, 20.59], [-4.62, -1.63, 20.59], [-4.62, -6.53, 22.9], [-2.31, -4.9, 22.9], [-2.09, -3.24, 25.12], [-4.48, -1.64, 25.17], [-4.97, -7.58, 27.96], [-2.09, -5.41, 27.15], [-6.93, -9.32, 7.36], [-9.23, -8.01, 6.55], [-4.62, -0.07, 8.97], [-2.31, 1.58, 9.1], [-6.92, -9.79, 11.36], [-9.23, -8.16, 11.36], [-9.23, -6.53, 13.67], [-2.31, 1.63, 13.67], [-6.92, -9.79, 15.98], [-9.23, -8.16, 15.98], [-4.62, 0.0, 18.29], [-2.31, 1.63, 18.29], [-6.92, -9.79, 20.59], [-9.23, -8.16, 20.59], [-4.62, 0.0, 22.9], [-2.31, 1.63, 22.9], [-6.94, -9.73, 25.15], [-9.25, -8.11, 25.24], [-4.61, 0.1, 27.43], [-6.66, -11.39, 27.5], [-11.54, -2.79, 7.36], [-4.62, -8.01, 6.55], [-9.23, 6.46, 8.97], [-11.54, -4.95, 9.1], [-11.54, -3.26, 11.36], [-4.62, -8.16, 11.36], [-4.62, -6.53, 13.67], [-11.54, -4.9, 13.67], [-11.54, -3.26, 15.98], [-4.62, -8.16, 15.98], [0.0, 0.0, 18.29], [-11.54, -4.9, 18.29], [-11.54, -3.26, 20.59], [-4.62, -8.16, 20.59], [0.0, 0.0, 22.9], [-11.54, -4.9, 22.9], [-11.47, -3.21, 25.2], [-4.6, -8.17, 25.2], [-1.72, -1.95, 27.99], [-11.53, -4.15, 28.02], [-11.12, -6.37, 41.45], [-9.57, -3.84, 40.65], [-11.89, -4.9, 38.8], [-10.34, -2.37, 37.96], [-11.12, -6.34, 36.07], [-9.57, -3.81, 35.16], [-11.93, -4.86, 33.31], [-10.41, -2.39, 32.27], [-10.96, -6.18, 30.38], [-8.98, -3.65, 29.43], [-9.58, -9.27, 41.45], [-8.03, -6.74, 40.65], [-10.35, -7.8, 38.8], [-8.8, -5.27, 37.96], [-9.58, -9.24, 36.07], [-8.03, -6.71, 35.16], [-10.38, -7.84, 33.28], [-8.83, -5.25, 32.4], [-9.62, -9.11, 30.57], [-7.52, -6.57, 29.66], [-9.58, 1.61, 41.45], [-8.03, 4.14, 40.65], [-10.35, 3.07, 38.8], [-8.8, 5.6, 37.96], [-9.58, 1.64, 36.07], [-8.03, 4.17, 35.16], [-10.33, 3.15, 33.36], [-8.71, 5.74, 32.31], [-9.64, 1.76, 29.62], [-8.0, 4.39, 29.58], [-12.66, -3.47, 41.45], [-11.11, -0.94, 40.65], [-4.19, -8.53, 38.8], [-2.65, -6.0, 37.96], [-12.65, -3.44, 36.07], [-11.11, -0.91, 35.16], [-4.2, -8.49, 33.41], [-2.31, -5.91, 31.97], [-12.73, -3.44, 30.59], [-11.15, -1.01, 29.25], [-3.43, 0.88, 41.45], [-6.49, -9.64, 40.65], [-4.19, 2.35, 38.8], [-7.26, -8.17, 37.96], [-3.42, 0.91, 36.07], [-6.5, -9.61, 35.16], [-4.27, 2.34, 33.08], [-7.32, -8.07, 32.43], [-3.3, 0.58, 30.18], [-6.7, -9.53, 29.77], [-8.04, -1.3, 41.45], [-6.49, 1.24, 40.65], [-8.81, 0.17, 38.8], [-7.26, 2.7, 37.96], [-8.04, -1.26, 36.07], [-6.5, 1.27, 35.16], [-8.77, 0.14, 33.39], [-7.5, 2.65, 32.15], [-8.32, -0.91, 30.7], [-6.3, 1.18, 29.77], [-1.89, -2.02, 41.45], [-4.95, -12.54, 40.65], [-2.65, -0.55, 38.8], [-5.72, -11.08, 37.96], [-1.88, -1.99, 36.07], [-4.96, -12.51, 35.16], [-2.61, -0.54, 33.3], [-5.84, -11.02, 32.3], [-1.77, -2.08, 30.75], [-4.79, -12.47, 29.55], [-6.5, -4.2, 41.45], [-4.95, -1.66, 40.65], [-7.27, -2.73, 38.8], [-5.72, -0.2, 37.96], [-6.5, -4.17, 36.07], [-4.96, -1.64, 35.16], [-7.31, -2.68, 33.31], [-5.62, -0.31, 32.32], [-6.43, -4.17, 30.93], [-5.42, -1.8, 29.61], [-4.97, -7.1, 41.45], [-3.42, -4.56, 40.65], [-5.73, -5.63, 38.8], [-4.19, -3.1, 37.96], [-4.96, -7.07, 36.07], [-3.42, -4.54, 35.16], [-5.65, -5.64, 33.37], [-4.1, -3.13, 32.39], [-4.75, -7.25, 30.8], [-3.76, -4.7, 29.41]], "largest_force_eV_per_A": 0.065}, "notes_on_the_results": {"warnings": ["The Fermi level has reached r²SCAN's own conduction band, whose carriers hold it back, so the barriers are less sure. The edges are read just behind the relaxed atoms.", "The joined cell has rearranged, moving an atom of Cd in CdTe by 2.6 Å, and another search could end elsewhere.", "The crystals have begun to react or mix, and the values include that. These atoms have lost at least half of their shortest bonds to their own crystal, and are bonded to the other: 1 Cd of CdTe (from Te to Zr) and 1 Te of CdTe (from Cd to Zr)."]}, "run_times": ["structure search with the learned potential PET-MAD and D3 (190 atoms): 363 s on 16 vCPUs (AMD EPYC).", "r²SCAN+rVV10 potentials and edges of a bulk crystal in our DFT code (2 atoms): 4 s on 16 vCPUs (AMD EPYC).", "HSE06 band edges of a bulk crystal in our DFT code (2 atoms): 9 s on 16 vCPUs (AMD EPYC).", "r²SCAN+rVV10 relaxation of a slab in our DFT code, 3 runs (90 to 190 atoms): 107 to 1,894 s each on 16 vCPUs (Intel Xeon).", "r²SCAN+rVV10 single point of a slab in our DFT code (190 atoms): 515 s on 60 vCPUs (Intel Xeon).", "r²SCAN+rVV10 single point of a slab in our DFT code, 2 runs (90 to 100 atoms): 176 to 263 s each on 16 vCPUs (Intel Xeon)."]}